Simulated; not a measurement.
{"formula": "Ta15Nb", "space_group": "Cmmm", "property": "plasma frequency and Fermi velocity", "method": {"name": "r²SCAN", "program": "The DFT code and BoltzTraP2 26.3.1", "known_error": "In our tests on 28 metals, its plasma frequencies missed the measured ones by 13% in the median and were mostly too high, most of all in the magnets Fe and FeSn, at 1.7 and 2.6 times the measured."}, "caution": "Some of these results are doubtful; see the notes after them.", "structure": {"cell": {"a": 6.615, "b": 9.347, "c": 9.342}, "sites": [["Ta", "2a", 0, 0, 0], ["Ta", "2b", 0.5, 0, 0], ["Ta", "2c", 0.5, 0, 0.5], ["Ta", "4e", 0.25, 0.25, 0], ["Ta", "4f", 0.25, 0.25, 0.5], ["Ta", "8n", 0, 0.252, 0.2488], ["Ta", "8o", 0.2482, 0, 0.251], ["Nb", "2d", 0, 0, 0.5]], "relaxed_in": "r²SCAN", "starting_structure": "a guess, made by putting other elements into another crystal's structure, and relaxing or resizing it with learned potentials"}, "values": {"plasma_frequency_eV": null, "rms_fermi_velocity_1e5_m_per_s": null, "resistivity_times_mean_free_path_1e-16_ohm_m2": null}, "ground_state": {"method": "r²SCAN", "program": "dft", "energy_above_hull_meV_per_atom": 9, "magnetic_order": "none"}, "notes_on_the_results": {"notes": ["The sums over the Fermi surface are at 300 K, without spin–orbit coupling. The plasma frequency is Drude's, unscreened. All electrons are taken to have one mean free path λ, which isn't calculated. Correlations that make electrons heavier are left out. The figures below failed a check, so they are only a guide, and aren't given as values.", "The plasma frequency is 8.27 eV along a, 7.18 along b and 7.05 along c, with a root mean square of 7.52. The root-mean-square velocity is 5.63 × 10⁵ m/s. On their own k-mesh, these sums have 1.23 states per eV and atom at the Fermi level.", "The resistivity times λ is 4.32 × 10⁻¹⁶ Ω m² along a, 5.71 along b and 5.84 along c, with a harmonic mean of 5.19.", "These figures fail our check of the slopes at some points, where the interpolated ones are about 7% too shallow."]}, "run_times": {"this_property": ["r²SCAN single point with band energies, 36 runs (16 atoms, 144 k-points): from 11 s (bands at 55 k-points) to 66 s (bands at 829 k-points) on 16 vCPUs, summing to 29 min.", "BoltzTraP2, band interpolation and Boltzmann transport, 5 runs (16 atoms, 17 bands): from 6 s (55 irreducible k-points) to 35 s (2,316 irreducible k-points) on 4 vCPUs (Intel Xeon), summing to 76 s.", "BoltzTraP2, band interpolation and Boltzmann transport, 2 runs (16 atoms, 17 bands): 2.6 min (6,636 irreducible k-points) and 12 min (13,520 irreducible k-points) on 32 vCPUs (AMD EPYC).", "Together these used 16 vCPU-hours."]}}